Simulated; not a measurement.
{"reaction": "Rh(acac)(cod) + HI → RhH(acac)(cod)I", "what": "Oxidative addition in the gas: the metal inserts into the I–H bond of HI.", "abbreviations": {"acac": "acetylacetonate, C5H7O2", "cod": "1,5-cyclooctadiene, C8H12"}, "about": "One reaction of two uncharged molecules in the gas. The first is a precursor for atomic layer or chemical vapour deposition, a fragment of one or the product of its earlier exchanges, and the other a co-reactant, etchant, by-product or radical that it may meet. Such reactions run where doses overlap, and are only analogues of those on a surface. The reaction was listed by rule, so the same pair may react faster in another way, and its molecules may never have been made. Each is taken as a monomer, though some, such as BH3 and many of Al's, dimerise. Formulas show which atoms are joined, and no multiple bonds.", "method": {"program": "PySCF 2.15.1, in Gaussian basis sets with density fitting. Elements beyond Kr have scalar-relativistic core potentials, and lighter ones no relativity.", "search": "The learned potential OrbMol-v2 searched each molecule's shapes, conformers and spins. It sought the path from random guesses with the bonds half made, and by drawing the free molecules together, and followed each saddle down on both sides. Isomers of one complex are taken to interconvert freely.", "structures": "The lowest few forms of each molecule and the lowest path's saddles were relaxed in ωB97X-D3(BJ), in def2-TZVP with def2-SVP on C and H. So were that path's intermediates, and the reactants' complex and the deepest one where the potential binds them by over 34 kJ/mol, in one whole spin. That functional also gave the harmonic vibrations (by finite differences), the dipoles, the Mayer bond orders and the Hirshfeld charges, whose free atoms are spherical, spin-restricted Hartree–Fock ones.", "energies": "Single points on those structures in def2-TZVPD, with no counterpoise correction. ωB97M-V is the main method, and each molecule has the spin that is lowest in it. Open shells are unrestricted, and so is a singlet saddle, pair's complex or molecule with a partly filled d shell, where ωB97X-D3(BJ) finds that lower. Those states were tested for stability only in that functional, from which the others start. The d⁰ molecules of Cr, Ru and Os were tested too, unless a doubt says otherwise, but are taken as open shells only where all four functionals prefer that by 8 kJ/mol or more, since exact exchange favours it. Other singlet molecules are restricted and untested. r²SCAN has no exact exchange, and usually puts barriers too low. Spin–orbit coupling is left out, but for the levels of free O, OH and halogen atoms, which are from separate first-order PBE0 runs in our DFT code.", "thermal_terms": "Ideal gases at 1 bar, of rigid rotors with unscaled harmonic vibrations, each in one conformer. The entropy of modes under about 100 cm⁻¹ is damped by Grimme's formula. All the methods share these terms.", "rates": "Transition-state theory from the free reactants over each saddle, with Eckart's tunnelling. That is in series with their meeting, as hard spheres 5 Å across, and with the products' parting, by detailed balance with such a meeting (or for a single product, with its falling apart at kT/h). They're forward rates, in the limit of high pressure, with any complex in a steady state. An error of 10 kJ/mol changes one eightfold at 300 °C. The shared entropies' error can be tenfold too, and isn't in the spread."}, "known_errors": ["Against measurements on small molecules, ωB97M-V missed three of our five marks. Its reaction enthalpies are off by 7 kJ/mol on average (8%) in 27 cases with no transition metal, which passed, and by 20 (24%) in 14 with one, which missed. Its 16 rates of abstraction are off threefold on average, which passed. Its 12 other rates are off twentyfold, and their changes between like cases by 106%, which missed. The worst are its only two of transition metals: Ti(NMe2)4 with NH3 is ten million times too slow, for no known reason, and Fe(CO)4 with H2, which changes spin, 20,000 times too fast. Its 20 activation energies are off by 7 kJ/mol (42%), which missed. In that order CCSD(T), which lacks that Ti case, is off by 6%, 16%, elevenfold, eightfold and 21%. Four more cases have no calculated rate. Nearly all the rates are of silanes and germanes, and none is of Mo, W, Ru, Rh or Ir, nor of an exchange between centres, a silylation, an addition to an oxo or a transfer of O.", "In 47 random cases with a rate, most of them small, a separate search from other random starts gave one over ten times higher in 1 (2%), by 300,000 times, and over ten times lower in 2.", "DFT refines only the potential's lowest saddle for a stage, unless that fails. "], "molecules": {"Rh(acac)(cod)": {"spin": "singlet", "charges_e": ["Rh +0.34"], "dipole_D": 0.47, "symmetry_number": 2}, "HI": {"spin": "singlet", "reacting_bonds": ["I–H 1.61 Å, order 0.99"], "charges_e": ["I -0.06"], "dipole_D": 0.51, "symmetry_number": 1}, "RhH(acac)(cod)I": {"spin": "singlet", "reacting_bonds": ["Rh–I 2.61 Å, order 0.91", "Rh–H 1.52 Å, order 0.84"], "charges_e": ["Rh +0.41"], "dipole_D": 5.94, "symmetry_number": 1}}, "the_parted_bond_in_the_product": "I–H 2.79 Å, order 0.03", "reaction_enthalpy_at_298_K_kJ_mol": {"ωB97M-V": -33.8, "PW6B95-D3(BJ)": -29.8, "PBE0-D3(BJ)": -33.1, "r²SCAN-D4": -46.8, "range": "17.0 kJ/mol, 47% of their mean size", "signs": "agree"}, "of_which_zero_point_kJ_mol": 14.8, "reaction_entropy_at_298_K_J_mol_K": -153.4, "ωB97M-V_reaction_free_energy_at_1_bar_kJ_mol": {"100 °C": 23.8, "200 °C": 39.6, "300 °C": 55.5, "400 °C": 71.4}, "paths": [{"whole_spin": "singlet", "tries": 208, "path": "The lowest found. A lower one may exist.", "stages": [{"imaginary_mode_cm-1": "116i", "enthalpy_over_the_free_reactants_at_298_K_kJ_mol": {"ωB97M-V": 12.6, "PW6B95-D3(BJ)": 7.2, "PBE0-D3(BJ)": -2.7, "r²SCAN-D4": -15.4, "range": "28.0 kJ/mol, 296% of their mean size", "signs": "differ"}, "of_which_zero_point_kJ_mol": 6.6, "entropy_at_298_K_J_mol_K": -159.5, "parting": ["I–H 1.91 Å, order 0.45"], "forming": ["Rh–I 2.83 Å, order 0.60", "Rh–H 1.62 Å, order 0.50"], "charge_on_the_first_reactants_atoms_e": 0.17, "structure_Å": "Rh 0.00 0.00 0.00; C 0.23 1.06 -4.16; H -0.15 0.61 -5.09; H 1.33 1.10 -4.19; H -0.14 2.09 -4.07; C -0.18 0.28 -2.93; O 0.14 0.85 -1.83; C -0.85 -0.94 -3.09; H -1.03 -1.27 -4.11; C -1.36 -1.76 -2.06; C -2.13 -3.01 -2.43; H -3.10 -3.01 -1.91; H -2.30 -3.09 -3.52; H -1.57 -3.88 -2.08; O -1.25 -1.55 -0.82; C -0.89 -0.70 1.88; H -1.35 -1.64 1.55; C 0.48 -0.68 2.03; H 1.02 -1.62 1.88; C 1.27 0.41 2.72; H 1.22 0.28 3.81; H 2.33 0.27 2.44; C 0.83 1.83 2.31; H 0.06 2.22 2.99; H 1.69 2.51 2.41; C 0.32 1.89 0.87; H 0.91 2.49 0.18; C -1.05 1.72 0.52; H -1.36 2.19 -0.42; C -2.19 1.44 1.48; H -3.05 1.11 0.88; H -2.50 2.36 2.00; C -1.83 0.33 2.49; H -2.74 -0.18 2.82; H -1.37 0.76 3.39; I 2.31 -1.46 -0.76; H 1.62 0.13 0.04"}], "lowest_complexes_found": [{"what": "the reactants' complex", "enthalpy_over_the_free_reactants_at_298_K_kJ_mol": {"ωB97M-V": -32.3, "PW6B95-D3(BJ)": -38.4, "PBE0-D3(BJ)": -46.7, "r²SCAN-D4": -55.0, "range": "22.7 kJ/mol, 53% of their mean size", "signs": "agree"}, "entropy_at_298_K_J_mol_K": -140.7, "parting": ["I–H 1.68 Å, order 0.81"], "forming": ["Rh–I 3.60 Å, order 0.16", "Rh–H 1.95 Å, order 0.14"], "charge_on_the_first_reactants_atoms_e": 0.12}]}], "rates": {"°C": [100, 200, 300, 400], "log10_rate_constant_cm3_per_molecule_and_s": {"ωB97M-V": [-16.6, -16.1, -15.7, -15.4], "PW6B95-D3(BJ)": [-15.8, -15.5, -15.2, -15.0], "PBE0-D3(BJ)": [-14.4, -14.4, -14.3, -14.3], "r²SCAN-D4": [-12.6, -13.0, -13.2, -13.3], "range": [4.0, 3.1, 2.5, 2.1]}, "ωB97M-V_log10_chance_per_collision": [-6.9, -6.5, -6.2, -5.9], "ωB97M-V_limited_at_300_°C_by": "a saddle", "ωB97M-V_tunnelling_factor_at_the_highest_saddle": [1.0, 1.0, 1.0, 1.0]}, "doubts": ["A single product has to lose its energy in collisions, so at a reactor's low pressure the rate can be far lower, or the product may fall apart in another way."], "run_times": ["search over shapes, conformers and spins, with the learned potential OrbMol-v2, 2 runs (35 to 37 atoms): 163 to 281 s each on 16 vCPUs (AMD EPYC).", "ωB97X-D3(BJ) relaxations and vibrations, and single points in four functionals, in PySCF (35 atoms): 6,096 s on 16 vCPUs (AMD EPYC).", "search over shapes, conformers and spins, with the learned potential OrbMol-v2 (2 atoms): 7 s on 4 vCPUs (Intel Xeon).", "ωB97X-D3(BJ) relaxations and vibrations, and single points in four functionals, in PySCF (2 atoms): 11 s on 4 vCPUs (AMD EPYC).", "ωB97X-D3(BJ) relaxations and vibrations, and single points in four functionals, in PySCF (37 atoms): 6,901 s on 32 vCPUs (AMD EPYC).", "search for a reaction's path, with the learned potential OrbMol-v2, 2 runs (37 atoms): 2,652 to 2,932 s each on 16 vCPUs (AMD EPYC).", "ωB97X-D3(BJ) saddle search and vibrations, and single points in four functionals, in PySCF (37 atoms): 7,286 s on 32 vCPUs (Intel Xeon).", "ωB97X-D3(BJ) relaxation of a complex, its vibrations, and single points in four functionals, in PySCF (37 atoms): 7,243 s on 32 vCPUs (AMD EPYC)."]}